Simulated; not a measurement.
{"formula": "Mg3Au4In4", "space_group": "Immm", "property": "plasma frequency and Fermi velocity", "method": {"name": "r²SCAN", "program": "The DFT code and BoltzTraP2 26.3.1", "known_error": "In our tests on 28 metals, its plasma frequencies missed the measured ones by 13% in the median and were mostly too high, most of all in the magnets Fe and FeSn, at 1.7 and 2.6 times the measured."}, "notes": ["BoltzTraP2 interpolated the bands from 2856 irreducible k-points. The sums over the Fermi surface are at 300 K, without spin–orbit coupling. The plasma frequency is Drude's, unscreened. All electrons are taken to have one mean free path λ, which isn't calculated. Correlations that make electrons heavier are left out."], "caution": "The crystal's structure or ground state is in some doubt; see the notes after the results.", "values": {"plasma_frequency_eV": 6.25, "rms_fermi_velocity_1e5_m_per_s": 9.77, "resistivity_times_mean_free_path_1e-16_ohm_m2": 12.9, "lowest_plasma_frequency_eV": 6.11, "highest_plasma_frequency_eV": 6.51, "resistivity_times_mean_free_path_along_best_axis_1e-16_ohm_m2": 12.1, "resistivity_times_mean_free_path_along_worst_axis_1e-16_ohm_m2": 13.5}, "structure": {"cell": {"a": 3.329, "b": 8.222, "c": 16.625}, "sites": [["Mg", "2a", 0, 0, 0], ["Mg", "4j", 0.5, 0, 0.4066], ["Au", "4h", 0, 0.2186, 0.5], ["Au", "4i", 0, 0, 0.2656], ["In", "8l", 0, 0.308, 0.3387]], "relaxed_in": "r²SCAN", "starting_structure": "a guess, made by putting other elements into a known structure and scaling its cell"}, "ground_state": {"method": "r²SCAN", "program": "dft", "energy_above_hull_meV_per_atom": 87, "magnetic_order": "none"}, "notes_on_the_results": {"notes": ["The plasma frequency is 6.51 eV along b, 6.13 along c and 6.11 along a, with a root mean square of 6.25. On their own k-mesh, these sums have 0.32 states per eV and atom at the Fermi level.", "The resistivity times λ is 12.1 × 10⁻¹⁶ Ω m² along b, 13.3 along c and 13.5 along a, with a harmonic mean of 12.9.", "The remaining notes are on the crystal's structure and ground state.", "The crystal's relaxation moved far from the starting structure."]}, "run_times": {"this_property": ["r²SCAN single point with band energies, 11 runs (11 atoms, 192 k-points): from 9 s (bands at 66 k-points) to 40 s (bands at 952 k-points) on 16 vCPUs, summing to 5.0 min.", "BoltzTraP2, band interpolation and Boltzmann transport, 5 runs (11 atoms): from 10 s (7 bands, 66 irreducible k-points) to 56 s (8 bands, 2,856 irreducible k-points) on 4 vCPUs (AMD EPYC), summing to 1.8 min.", "Together these used 86 vCPU-minutes."]}}